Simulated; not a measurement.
{"title": "A surface atom desorbs with its end groups (the surface: Ge(111), with one Br on each top Ge atom; the site: 1; the atom's end groups: Br₂; the atom's bonds to the solid: 2; the earlier steps: 1 × Br₂; what leaves with it: Br₂)", "sort": "a surface atom desorbs with its end groups", "series": [{"series": "A surface atom desorbs with its end groups (the atom's end groups: Br₂; the atom's bonds to the solid: 2; the earlier steps: 1 × Br₂; what leaves with it: Br₂)", "what_changes": "the surface and its site", "here": "Ge(111), with one Br on each top Ge atom; site 1; (*Ge)₂GeBr₂"}, {"series": "A surface atom desorbs with its end groups (the surface: Ge(111), with one X on each top Ge atom; the site: 1; the atom's end groups: X₂; the atom's bonds to the solid: 2; the earlier steps: 1 × X₂; what leaves with it: X₂)", "what_changes": "the halogen X", "here": "Br"}], "method": "The structures were to be converged with r²SCAN+rVV10 on a slab, in VASP 6.6.1, after any search for them with a learned potential.", "no_result": "The step wasn't searched, since the product of the earlier step (*Ge)₃GeBr + Br₂(g) → (*Ge)₂GeBr₂ + *GeBr rearranged as it relaxed. ", "run_times": ["r²SCAN+rVV10 relaxation in VASP, with the learned potential PET-MAD choosing the steps (72 atoms): 897 s on 16 vCPUs (AMD EPYC).", "r²SCAN+rVV10 single point in VASP, after a rough start in RPBE, 7 runs (72 to 74 atoms): 338 to 2,973 s each on 32 vCPUs (AMD EPYC, Intel Xeon).", "search for the lowest product with the learned potential PET-MAD and D3(BJ), 2 runs (74 atoms): 270 to 329 s each on 16 vCPUs (AMD EPYC).", "r²SCAN+rVV10 relaxation in VASP, with the learned potential PET-MAD choosing the steps, 7 runs (72 to 74 atoms): 693 to 3,640 s each on 32 vCPUs (AMD EPYC, Intel Xeon).", "r²SCAN+rVV10 relaxation of a molecule in VASP, with the learned potential PET-MAD choosing the steps (2 atoms): 223 s on 8 vCPUs (AMD EPYC).", "r²SCAN+rVV10 single point of a molecule in VASP, after a rough start in RPBE (2 atoms): 199 s on 8 vCPUs (AMD EPYC)."]}